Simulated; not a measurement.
{"formula": "La5Co2Te2", "space_group": "Cmcm", "property": "magnetic ground state among collinear orders", "method": {"name": "r²SCAN+rVV10", "program": "dft", "known_error": "On metals of V to Ni other than oxides and halides in our tests, it told rightly whether a magnet has a net moment or is an antiferromagnet in 82 of 96, made strong magnets' net moments 14% too large on average, and gave moments to 13 of 22 that have no magnetic order. Its competing phases and elements may have used any of our builds. Put on one zero, their energies agreed within 0.13 meV per atom in nine of ten, but about one magnetic run in fifty ended in another state."}, "notes": ["The moments are spins alone, and a site's is that within a sphere whose radius is about 0.4 of its atom's shortest bond.", "A label such as La2 counts that element's sites, in the structure's order.", "The values with spin–orbit coupling rest on a further run, with no atom moved and the spins started along c. All the others leave it out.", "Plain r²SCAN's moments in the antiferromagnetic metals that we tested were about right where the measured ones are large, but 1 to 2 μB too high where those are about 2 μB or less. Plain r²SCAN also gives moments, small or large, to many metals that have no magnetic order."], "caution": "Some of these results are doubtful; see the notes after them.", "structure": {"cell": {"a": 4.121, "b": 16.168, "c": 15.629}, "sites": [["La", "4c", 0, 0.1026, 0.25], ["La", "8f", 0, 0.2454, 0.6233], ["La", "8f", 0, 0.4591, 0.1206], ["Co", "4c", 0, 0.3286, 0.25], ["Co", "4c", 0, 0.8924, 0.25], ["Te", "8f", 0, 0.1137, 0.0398]], "relaxed_in": "r²SCAN+rVV10", "starting_structure": "a guess, made by putting other elements into another crystal's structure, and relaxing or resizing it with learned potentials"}, "values": {"magnetic_order": "antiferromagnetic", "kind_of_order_is_decided_in_this_method": true, "net_moment_μB_per_formula_unit": 0.0, "site_moments_μB": {"La2": [0.24, -0.24], "La3": [0.21, -0.21], "Co1": [1.59, -1.59], "Co2": [1.56, -1.56]}, "with_spin_orbit": {"sizes_of_spin_moments_μB": {"La": {"from": 0.04, "to": 0.24}, "Co": 1.57}}, "without_it_on_the_same_k_points": {"sizes_of_spin_moments_μB": {"La": {"from": 0.04, "to": 0.25}, "Co": 1.57}}, "list_of_orders": [{"order": "the ground state's order (spins opposed in none of the Co1–Co2 pairs at 2.30 Å, all at 7.05 Å and all of the Co1–Co1 pairs at 8.47 Å)", "energy_meV_per_magnetic_atom": -70}, {"order": "spins opposed in none of the Co1–Co2 pairs at 2.30 Å, all at 7.05 Å and half of the Co1–Co1 pairs at 8.47 Å", "energy_meV_per_magnetic_atom": -70}, {"order": "spins opposed in none of the Co1–Co2 pairs at 2.30 Å, all at 7.05 Å and none of the Co1–Co1 pairs at 8.47 Å", "energy_meV_per_magnetic_atom": -59}, {"order": "parallel spins", "energy_meV_per_magnetic_atom": 0}, {"order": "spins opposed in all of the Co1–Co2 pairs at 2.30 Å, none at 7.05 Å and none of the Co1–Co1 pairs at 8.47 Å (0.6 μB on Co)", "energy_meV_per_magnetic_atom": 230}]}, "ground_state": {"method": "r²SCAN+rVV10", "program": "dft", "energy_above_hull_meV_per_atom": 54}, "notes_on_the_results": {"notes": ["By their coarse meshes of k-points, the list's energies can be several meV off.", "Spins are parallel out to 6.27 Å, and opposed in all of the Co1–Co2 pairs at 7.05 Å and in all at 8.17 Å. The pairs that Te bridges at over 140° are La–Te–La at 6.59 Å (152°), all opposed.", "This is the lowest state found from 30 collinear starts. The list's distances and energies, per Co, are from rougher runs with fewer k-points, on one structure close to the final one. With the two compared states relaxed and with the full k-points, this state lies 64 meV per Co below the state whose large Co spins are parallel. The list leaves out further states, from −1.8 up."]}}